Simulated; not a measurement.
{"interface": "coincidence interface of Rh(111) with N-terminated TiN(111)", "series": ["Clean interfaces of Rh(111) with liners and caps", "Clean interfaces of conductors with N-terminated TiN(111)"], "method": "Plane-wave PAW r²SCAN in our DFT code, at 0 K, with a smooth cutoff centred on 510 eV. The cell is a superlattice of 187 atoms and 100 Å², with no vacuum. The wire, Rh, has its own lattice, and its partner is strained to fit. The atoms and the period were relaxed with 3×3 k-points in the plane and 0.25 eV of Gaussian smearing. The works are from single points with 4×4 k-points and 0.2 eV, extrapolated to no smearing, each with a search for lower electronic states, magnetic ones included. The superlattice's k-points are staggered along z on purpose, for which our DFT code can warn of an asymmetric mesh. A parted cell has 13 Å of vacuum and a dipole correction, and was shaken and relaxed, with the atoms at the superlattice's second interface held. No reconstruction of a bare face was searched for. r²SCAN+rVV10, PBEsol and RPBE are single points on those structures, scaled to their own volumes of Rh.", "search": "The learned potentials PET-MAD-XS and PET-MAD proposed forms of a slab, in two independent searches. They made 66 relaxations and 96 short anneals, over translations of one crystal and over the number of Rh atoms at the interface. DFT's low forms then had 12 anneals of 20 ps on another learned potential. The orientation and the partner's termination were chosen, and not searched. The interface was kept sharp, so mixing and reaction weren't tried. r²SCAN relaxed 15 of the forms. The lowest (on the finer mesh, where several were close), or a more symmetric one within 0.03 eV of it, was closed into the superlattice, whose second interface is as cut. That was relaxed again when shaken, and with the potential's likeliest vacancies and extra Rh atoms. Nothing there was over 0.05 eV lower.", "known_errors": "On the same structures of nine interfaces with small repeats and no magnetic metal, two of them with compound wires, VASP's r²SCAN (with rVV10 for one), on other k-points, gave works of separation within 0.05 J/m², and within 1.4%, of our DFT code's. In 12 interfaces with elemental wires that were drawn at random, and in five on SiO2, further anneals of twice the length, from another seed, found no form over 0.05 eV lower. No conductor's thickness was tested. A real liner is often amorphous, off its formula, oxidised or mixed with the wire, and a small cell has no widely spaced misfit dislocations.", "lab_check": "This sort missed its lab check, of works of adhesion. Differences between pairs were off by 1.35 J/m², or 143% of their measured size. Ours was the weakest of the one to three interfaces that we calculated for a pair. Those are at 0 K, and their bare faces can be far more reactive than real ones, while most measurements were made hot.", "works": {"about": "The work of adhesion parts the two materials, and leaves a perfect face of Rh. It's also the work of separation. The last work parts the wire itself, and leaves its 16 nearest atoms in the cell on the partner, in the nearest minimum.", "work_of_adhesion_J_m2": {"r²SCAN": 2.13, "r²SCAN+rVV10": 2.85, "PBEsol": 2.64, "RPBE": 1.33}, "work_of_parting_within_the_wire_J_m2": {"r²SCAN": 4.41, "r²SCAN+rVV10": 5.19, "PBEsol": 4.82, "RPBE": 3.56}, "weaker_cut_by_the_works_of_separation_and_of_parting": {"between the materials": ["r²SCAN", "r²SCAN+rVV10", "PBEsol", "RPBE"]}}, "r²SCAN": {"surface_cells_of_wire_and_partner": [16, 13], "angle_between_their_shortest_lattice_vectors_deg": 13.9, "wire_strain_percent": 0, "partner_principal_strains_percent": [-0.4, -0.4], "wire_thickness_A": 12.7, "partner_thickness_A": 8.9, "wire_atoms_in_a_full_layer": 16, "wire_atoms_added_at_the_interface": 0, "wires_outer_layers": [{"atoms": 16, "spacing_from_the_partners_first_layer_A": 1.83}], "pairs_across_the_interface": {"Rh-N": {"shortest_A": 1.98, "within_2.56_A": {"pairs_per_nm2": 19.0, "mean_A": 2.12}}, "Rh-Ti": {"shortest_A": 2.86, "within_3.62_A": {"pairs_per_nm2": 33.0, "mean_A": 3.22}}}, "layers": {"the wire's first layer": {"Rh": {"atoms": 16, "bader_charge_e": 0.21, "range_of_heights_A": 0.1}}, "the partner's first layer": {"N": {"atoms": 13, "bader_charge_e": -1.41, "range_of_heights_A": 0.18}}, "the wire's middle": {"Rh": {"atoms": 32, "bader_charge_e": 0.0}}, "the partner's middle": {"N": {"atoms": 26, "bader_charge_e": -1.78}, "Ti": {"atoms": 13, "bader_charge_e": 1.91}}}, "work_functions_of_the_bare_faces_eV": {"wire": 5.14, "partner, as strained": 6.82}, "sum_of_the_sizes_of_the_atoms_moments_muB": {"joined": 0.0, "parted between the materials": 11.2, "parted within the wire": 10.6}, "with_more_or_fewer_of_the_wires_atoms": {"about": "These are on the relaxations' mesh, with atoms taken from or given to bulk Rh. The search's slabs have only about 8 Å of the wire, with a free face, and could slide and rebuild. The defects began in the wire's first two layers, and were relaxed with the period and the second interface held, so the two can differ.", "lowest_formation_energy_found_in_the_superlattice_eV": {"vacancy": 0.42, "extra atom": 4.1}, "lowest_slab_found_by_atoms_added_eV": {"-3": 2.17, "-2": 0.77, "-1": 0.27, "0": 0.0, "+1": 4.06}}}, "structure": {"about": "The superlattice's repeat, relaxed in r²SCAN, in Å. The interface is at z = 10.83, with the wire below it, and x is the wire's [-101].", "cell": [[10.749, 0.0, 0.0], [-5.375, 9.309, 0.0], [-5.375, 3.103, 21.653]], "atoms": ["Rh 1.611 4.162 1.133", "Rh 0.306 6.545 1.133", "Rh 3.023 6.483 1.133", "Rh -2.398 6.531 1.138", "Rh 2.975 1.827 1.138", "Rh 4.362 8.832 1.138", "Rh 0.289 1.859 1.139", "Rh -1.027 8.841 1.139", "Rh 5.678 6.490 1.139", "Rh -1.066 4.209 1.155", "Rh 1.685 8.840 1.155", "Rh 4.320 4.142 1.155", "Rh -3.728 8.833 1.159", "Rh 5.684 1.846 1.159", "Rh 8.366 1.859 1.159", "Rh 7.014 4.176 1.159", "Rh -2.385 8.059 3.328", "Rh 1.645 1.074 3.328", "Rh 0.307 3.405 3.328", "Rh 0.303 8.053 3.328", "Rh 4.330 5.732 3.328", "Rh -5.070 8.056 3.328", "Rh 1.647 5.730 3.330", "Rh 4.328 1.076 3.335", "Rh -1.038 1.070 3.335", "Rh -3.725 5.735 3.335", "Rh -1.036 5.736 3.341", "Rh 2.983 3.403 3.341", "Rh 2.994 8.050 3.341", "Rh 7.023 1.070 3.343", "Rh 5.672 3.404 3.343", "Rh -2.381 3.407 3.343", "Rh 0.299 4.950 5.523", "Rh 1.645 7.287 5.523", "Rh 2.996 4.953 5.523", "Rh 0.300 9.616 5.525", "Rh 5.685 4.953 5.525", "Rh -1.045 2.620 5.525", "Rh -1.043 7.287 5.531", "Rh 1.643 2.622 5.531", "Rh 4.340 7.281 5.531", "Rh 7.021 2.627 5.536", "Rh 4.338 2.624 5.537", "Rh 2.991 9.613 5.537", "Rh -2.388 4.952 5.537", "Rh -2.386 9.610 5.538", "Rh -3.726 7.283 5.538", "Rh -5.072 9.607 5.538", "Rh 0.302 6.498 7.707", "Rh 1.654 4.181 7.707", "Rh 2.984 6.511 7.707", "Rh -3.728 8.833 7.707", "Rh 1.608 8.826 7.711", "Rh 4.348 4.215 7.711", "Rh -1.016 4.148 7.711", "Rh 2.990 1.867 7.727", "Rh 4.320 8.825 7.727", "Rh -2.370 6.498 7.727", "Rh -1.069 8.834 7.728", "Rh 5.693 6.530 7.728", "Rh 0.316 1.826 7.728", "Rh 5.645 1.874 7.733", "Rh 8.362 1.812 7.733", "Rh -3.692 4.195 7.733", "Rh 1.647 5.730 9.867", "Rh 3.063 3.468 9.890", "Rh 2.897 8.088 9.890", "Rh -1.020 5.634 9.890", "Rh 0.213 8.021 9.893", "Rh 4.348 5.826 9.893", "Rh 0.379 3.343 9.893", "Rh 1.530 10.389 9.897", "Rh 5.740 3.502 9.897", "Rh -2.330 3.299 9.897", "Rh -5.099 8.121 9.918", "Rh -2.426 8.002 9.918", "Rh -3.659 10.376 9.918", "Rh -1.048 10.449 9.968", "Rh -3.669 5.704 9.968", "Rh -6.468 10.346 9.968", "N -2.498 10.026 11.666", "N -5.376 9.302 11.666", "N -3.310 7.171 11.666", "N -2.020 2.156 11.677", "N -4.174 4.342 11.677", "N 0.384 10.692 11.677", "N 4.548 6.426 11.795", "N 0.799 2.869 11.795", "N -0.407 7.894 11.795", "N 3.662 3.544 11.799", "N 2.532 8.568 11.799", "N -1.254 5.077 11.799", "N 1.647 5.730 11.846", "Ti 7.021 2.627 12.590", "Ti -0.850 3.393 12.685", "Ti 4.919 4.736 12.685", "Ti 0.871 9.061 12.685", "Ti 2.913 6.909 12.726", "Ti 2.034 4.043 12.726", "Ti -0.008 6.237 12.726", "Ti -2.937 5.524 12.734", "Ti 4.117 1.864 12.734", "Ti -6.989 9.802 12.734", "Ti -4.972 7.649 12.736", "Ti -4.131 10.502 12.736", "Ti -2.081 8.347 12.736", "N -2.496 3.816 14.020", "N 5.375 3.100 14.020", "N 2.060 10.274 14.020", "N -4.549 5.977 14.055", "N -5.791 10.972 14.055", "N -0.844 9.550 14.055", "N -3.728 8.833 14.060", "N -6.610 8.120 14.067", "N 2.470 2.376 14.067", "N -1.670 6.694 14.067", "N 3.304 5.248 14.085", "N 1.235 7.406 14.085", "N 0.401 4.536 14.085", "Ti -4.146 4.281 15.231", "Ti -7.461 11.471 15.231", "Ti 0.423 10.747 15.231", "Ti -1.273 5.024 15.258", "Ti 3.718 3.554 15.258", "Ti 2.495 8.612 15.258", "Ti 1.647 5.730 15.259", "Ti -6.183 6.436 15.261", "Ti 0.798 2.848 15.261", "Ti -0.425 7.906 15.261", "Ti -3.310 7.179 15.289", "Ti -5.370 9.298 15.289", "Ti -2.504 10.022 15.289", "N 2.892 6.924 16.434", "N 2.058 4.054 16.434", "N -0.011 6.211 16.434", "N 4.963 4.766 16.452", "N 0.823 9.084 16.452", "N -0.846 3.340 16.452", "N -3.728 2.627 16.459", "N -2.907 5.483 16.465", "N -7.040 9.797 16.465", "N -1.237 11.219 16.465", "N -4.961 7.644 16.499", "N -2.082 8.360 16.499", "N -4.141 10.495 16.499", "Ti -2.484 3.810 17.783", "Ti -8.700 10.267 17.783", "Ti 5.374 3.112 17.783", "Ti -4.519 5.936 17.786", "Ti -5.842 10.967 17.786", "Ti -0.823 9.596 17.786", "Ti 3.301 5.223 17.793", "Ti 1.259 7.416 17.793", "Ti 0.380 4.551 17.793", "Ti -1.626 6.723 17.834", "Ti -6.606 8.067 17.834", "Ti -2.952 11.709 17.834", "Ti -3.728 8.833 17.927", "N 1.647 5.730 18.673", "N -6.202 6.382 18.720", "N -0.368 7.916 18.720", "N 0.761 2.892 18.720", "N 2.494 8.590 18.724", "N -1.254 5.034 18.724", "N 3.700 3.566 18.724", "N -3.282 7.118 18.843", "N -5.437 9.304 18.843", "N -2.466 10.077 18.843", "N -7.455 11.467 18.853", "N -4.146 4.289 18.853", "N 0.416 10.743 18.853", "Rh -3.788 5.757 20.551", "Rh -6.362 10.422 20.551", "Rh -1.035 10.319 20.551", "Rh -5.030 3.458 20.601", "Rh -9.172 10.393 20.601", "Rh -2.357 3.338 20.601", "Rh -5.126 8.160 20.623", "Rh -2.447 7.959 20.623", "Rh -3.612 10.380 20.623", "Rh -7.835 8.117 20.626", "Rh -1.055 5.634 20.626", "Rh 3.080 3.438 20.626", "Rh -6.436 5.826 20.629", "Rh 0.396 3.372 20.629", "Rh 0.230 7.992 20.629", "Rh 1.647 5.730 20.652"]}, "run_times": ["search for the interface's forms with the learned potentials PET-MAD-XS and PET-MAD, 2 runs (155 atoms): 874 to 894 s each on 16 vCPUs (AMD EPYC, Intel Xeon).", "r²SCAN relaxation of a bulk crystal, in our DFT code, 2 runs (4 to 8 atoms): 9 to 11 s each on 8 vCPUs (AMD EPYC).", "r²SCAN relaxation, in our DFT code, 24 runs (152 to 188 atoms): 11 to 58 s each on one H200.", "anneals by molecular dynamics, and relaxations with a learned potential, and not DFT, 3 runs (153 to 155 atoms): 421 to 577 s each on one shared H100.", "r²SCAN single point, in our DFT code, 8 runs (154 to 187 atoms): 9 to 234 s each on one H200.", "r²SCAN single point, in our DFT code (154 atoms): 9 s on one H100.", "search for the second interface's translation with the learned potential PET-MAD (187 atoms): 54 s on 8 vCPUs (AMD EPYC).", "search for vacancies and extra atoms with the learned potential PET-MAD (187 atoms): 194 s on 16 vCPUs (AMD EPYC).", "r²SCAN relaxation, in our DFT code (186 atoms): 17 s on one H100.", "r²SCAN+rVV10 relaxation of a bulk crystal, in our DFT code (4 atoms): 14 s on 8 vCPUs (AMD EPYC).", "r²SCAN+rVV10 single point, in our DFT code, 3 runs (187 atoms): 64 to 264 s each on one H200.", "PBEsol relaxation of a bulk crystal, in our DFT code (4 atoms): 13 s on 8 vCPUs (AMD EPYC).", "PBEsol single point, in our DFT code, 3 runs (187 atoms): 35 to 51 s each on one H200.", "RPBE relaxation of a bulk crystal, in our DFT code (4 atoms): 10 s on 8 vCPUs (AMD EPYC).", "RPBE single point, in our DFT code, 2 runs (187 atoms): 39 to 62 s each on one H200.", "RPBE single point, in our DFT code (187 atoms): 39 s on one H100."]}